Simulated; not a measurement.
{"material": "Pm-3m LaMg(100) on Pmn2₁ Ag₃AsS₄(010)", "family": "metals on semiconductors and insulators", "design": {"substrate": "Ag3AsS4", "film": "LaMg", "fit": 1}, "method": "Our DFT code. r²SCAN+rVV10 with PAW at 480 eV and a dipole correction, on two stoichiometric slabs that meet at one interface, in vacuum. A metal's slab is about 12 Å thick, and another's about 18 to 22 Å, or less in the densest crystals. The learned potential PET-MAD, with D3, thins the strained film, relaxes each slab's far face, and searches the placings of a few stored endings. It moves a magnetic metal, and some other magnets, only as a whole, and those thin as a usual metal does. For up to three pairs of endings, DFT then relaxes up to 6 Å on each side of the interface, with the rest of the film rigid, and the same atoms of each slab alone. The values are those of the pair with the highest work of separation less the cost of its two cuts, which is the potential's less what the bare slabs gain in DFT. Band edges are the unstrained bulk crystals' in HSE06, plus spin–orbit shifts from r²SCAN in VASP where an element is as heavy as Cu (in a magnet, only with Se, Br, Te or I). They are lined up by the atoms' potentials in each slab's middle, and followed to the interface along any field there. Where a metal's carriers enter r²SCAN's own bands, they are read just behind the relaxed atoms. The crystals were relaxed once beforehand in VASP's r²SCAN+rVV10, and PET-MAD ranked their faces.", "check_against_measurements": {"summary": "The barriers were compared with published measurements on 249 pairs, whatever face was measured and with a pair's two barriers related by its measured gap, and were 0.45 eV off for electrons and 0.53 for holes (root mean square), with the largest misses on wide gaps. Their differences between two substrates under one metal beat predicting none, though for electrons only narrowly without the gaps of over 5 eV, but those between two metals on one substrate didn't: they were 0.44 eV off against 0.38, though 70% of those measured at 0.2 eV or more had the right sign. The works were compared with those of 62 pairs, mostly from liquid drops on ceramics or glass and then raised by 28% (the median by which the solid metals' calculated surface energies exceed their liquids' measured surface tensions), and were 0.76 J/m² too high on average, most of all on nitrides, SiC and diamond, and their differences were worse than predicting none (1.04 against 0.54 J/m²). The dipole is unchecked. Where two metals' barriers were calculated to differ by 0.65 eV or more, the measured difference was typically a third of that, so a ranking of metals is the calculation's, and may not hold in real contacts. The 25 electron barriers that were calculated at 0.6 eV or less, with 1.5 eV or more for holes, were 0.5 eV too low on average. About a fifth of the library was added after this comparison: most of its magnets, ordered alloys and semimetals, every crystal of over 24 atoms, and those with Pr, Nd or a noble gas. Eleven electron barriers with those metals, seven of them Cr's, were then 0.77 eV off, or 0.43 without Cr on BN, which was 2.2 eV too low. Three more were stopped unfinished.", "properties": {"electron barrier": {"bar": "missed, with an error in a change of substrate of 0.63 eV, against a bar of 0.40 and 1.31 for predicting no change", "least_change_taken_as_resolved": "0.65 eV"}, "hole barrier": {"bar": "missed, with an error in a change of substrate of 0.80 eV, against a bar of 0.40 and 1.71 for predicting no change", "least_change_taken_as_resolved": "0.8 eV"}}, "failed": {"a barrier's change between two metals on one substrate": "an error of 0.44 eV, against a bar of 0.40 and 0.38 for predicting no change", "work of separation": "an error in a change of 1.04 J/m², against a bar of 0.45 and 0.54 for predicting no change"}}, "known_limit": "Against measurements of liquid metals on crystals with a gap, this method's works of separation did worse than predicting no change. They are those of ideal, clean faces, and can be many times the measured ones, above all on diamond, SiC and nitrides.", "no_result": "In the learned potential PET-MAD the two crystals' atoms mix at once, so the search found no abrupt interface.", "run_times": ["HSE06 band edges of a bulk crystal in our DFT code (16 atoms): 12 s on 16 vCPUs (Intel Xeon).", "r²SCAN+rVV10 potentials and edges of a bulk crystal in our DFT code (16 atoms): 13 s on 16 vCPUs (AMD EPYC)."]}